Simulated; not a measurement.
{"formula": "BaPd12B6", "space_group": "R-3m", "property": "Bader charges", "method": {"name": "r²SCAN, with Bader's analysis of the density", "program": "our DFT code", "known_error": "In our tests on over 100 crystals, our DFT code's and VASP's mean charges of an element differed by 0.01 e in the median, and by about 0.3 e at most, in perchlorates, where our DFT code's match a calculation with all the electrons."}, "notes": ["A Bader charge is not an oxidation state: in a salt it's usually smaller, and in an alloy it also counts how the atoms share the space.", "Our own script averages the atoms' charges, and gives any maximum of the density on a bond between two like atoms of a non-metal or metalloid to those atoms.", "Electrons between the atoms, as in an electride, count as an atom's unless the density has a maximum there."], "values": {"mean_charges_e": {"Ba": 1.41, "Pd": -0.16, "B": 0.08}, "mean_basin_volumes_Å3": {"Ba": 24.7, "Pd": 15.8, "B": 8.2}}, "structure": {"cell": {"a": 10.603, "c": 8.108}, "sites": [["Ba", "3a", 0, 0, 0], ["Pd", "18g", 0.3708, 0, 0.5], ["Pd", "18h", 0.0921, 0.9079, 0.3704], ["B", "18h", 0.134, 0.866, 0.6374]], "relaxed_in": "r²SCAN", "starting_structure": "a guess, made by putting other elements into another crystal's structure, and relaxing or resizing it with learned potentials"}, "ground_state": {"method": "r²SCAN", "program": "our DFT code", "energy_above_hull_meV_per_atom": 64, "magnetic_order": "none"}, "run_times": {"this_property": ["Our DFT code, r²SCAN single point with Bader charges (19 atoms, 350 k-points): 33 s on 16 vCPUs (Intel Xeon)."]}}